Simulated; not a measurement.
{"material": "P-4m2 HgCdTe₂(001) [zincblende (100)] on P4₂/mnm FeF₂(001)", "family": "junctions of semiconductors and insulators", "design": {"substrate": "FeF2", "film": "HgCdTe2", "fit": 1}, "method": "One abrupt interface between two stoichiometric slabs in vacuum, at 0 K, with the film strained to the substrate. Indices are on the axes of each space group's standard setting. Each crystal was relaxed beforehand in r²SCAN+rVV10 in VASP. The learned potential PET-MAD ranked its faces and endings, and with D3 chose the arrangement, and but for magnetic metals and some other magnets set the film's thinning and inner displacements and each slab's far face, which DFT holds as they are. r²SCAN+rVV10 in our DFT code (PAW, 480 eV, dipole correction) relaxed up to 6 Å on each side of the interface, and the same atoms of each slab alone, for up to three pairs of endings. The values are those of the pair with the highest work of separation less the cost of its two cuts, which is the potential's less what the bare slabs gain in DFT. Band edges are those of the unstrained bulk crystals in HSE06, plus any spin–orbit shift from r²SCAN in VASP, lined up by the atoms' potentials in each slab's middle, and followed to the interface along any field there.", "check_against_measurements": {"summary": "The valence offsets were compared with published measurements on 103 pairs, whatever face was measured, and the conduction offsets on 40, many of them derived from measured gaps. They were 0.91 and 0.93 eV off (root mean square). Half of the valence offsets were within 0.38 eV, but 19 missed by over 1 eV, and the worst by 3.9 eV. Sorted afterwards, those with a face that is said to be made neutral by a partly filled plane, or with a warning of a field, did no better than predicting no change, and those with a gap of over 6 eV were about 1.2 eV off. The work and the dipole are unchecked. About a fifth of the library was added after this comparison: most of its magnets, ordered alloys and semimetals, every crystal of over 24 atoms, and those with Pr, Nd or a noble gas.", "properties": {"valence offset": {"bar": "missed, with a mean error in a change of 0.92 eV, against a bar of 0.35 and 1.76 for predicting no change", "least_change_taken_as_resolved": "0.95 eV"}, "conduction offset": {"bar": "missed, with a mean error in a change of 0.70 eV, against a bar of 0.35 and 1.42 for predicting no change", "least_change_taken_as_resolved": "0.95 eV"}}}, "warnings": ["Spin–orbit coupling may close or invert HgCdTe₂'s gap, which these edges don't allow for, so they may be out by a few tenths of an eV.", "HSE06 can miss a magnet's gap by over 1 eV. It makes those of iron(III)'s and chromium(III)'s oxides too wide, and those of manganese(II)'s compounds too narrow.", "Under this face, HgCdTe₂'s ordered cell has planes with unlike shares of Hg and Cd, where a random alloy's are alike. So its bare levels and the values belong to this ordering and ending, and needn't be the alloy's.", "HgCdTe₂ is a small ordered cell, which stands for a crystal whose mixed atoms are usually disordered. Its gap and band edges may differ from a random one's by a few tenths of an eV.", "Nothing tests how far the two crystals would react in time, or whether this interface could be grown. Other faces, endings or oxygen contents can give very different values."], "caution": "Some of these results are doubtful; see the notes after them.", "substrate": {"formula": "FeF2", "space_group": "P4_2/mnm", "lattice_lengths_A": [4.618, 4.618, 3.331], "face": "(001)", "cells_in_the_ending": 1, "outer_planes_before_relaxing": "FeF₂, FeF₂ at 1.7 Å", "on_the_relaxed_bare_face": "each element's outermost atom lies at a depth of 0.0 Å for F and 0.2 Å for Fe", "space_group_note": "The group is that without the spins. The cell was relaxed in a magnetic order of lower symmetry.", "hse06_gap_eV": 3.71, "r2scan_rvv10_gap_without_spin_orbit_coupling_eV": 1.29, "spin_orbit_coupling_included": false, "bare_ionisation_energy_eV": 5.39, "bare_electron_affinity_eV": 1.68}, "film": {"formula": "HgCdTe2", "space_group": "P-4m2", "lattice_lengths_A": [4.609, 4.609, 6.555], "face": "(001)", "cells_in_the_ending": 2, "outer_planes_before_relaxing": "Hg, Te₂ at 1.6 Å", "on_the_relaxed_bare_face": "each element's outermost atom lies at a depth of 0.0 Å for Hg, 0.1 Å for Te and 1.8 Å for Cd", "note": "The lattice lengths are the unstrained crystal's, and the bare levels the strained film's.", "hse06_gap_eV": 0.43, "r2scan_rvv10_gap_without_spin_orbit_coupling_eV": 0.29, "spin_orbit_coupling_included": true, "bare_ionisation_energy_eV": 5.04, "bare_electron_affinity_eV": 4.61}, "fit": "2 cells of HgCdTe₂(001) on 2 of FeF₂(001), with [110] along [110], in 42.7 Å² and 116 atoms; the film is strained by +0.2% and +0.2% in the plane and −0.2% along its normal", "values": {"valence_offset_eV": 0.71, "conduction_offset_eV": -2.57, "work_of_separation_J_per_m2": 0.59, "shortest_distance_across_A": 2.75, "interface_dipole_eV": 0.36, "alignment": "straddling (type I), with the lower conduction edge in HgCdTe₂ and the higher valence edge in HgCdTe₂"}, "standard_errors": {"valence_offset_eV": 0.2, "conduction_offset_eV": 0.2, "interface_dipole_eV": 0.2}, "definitions": {"valence_offset_eV": "The film's valence edge less the substrate's.", "conduction_offset_eV": "The film's conduction edge less the substrate's.", "work_of_separation_J_per_m2": "The energy to part the interface into two relaxed slabs, with the film still strained.", "shortest_distance_across_A": "The shortest distance between an atom of the substrate and one of the film.", "interface_dipole_eV": "How far joining raises the film's levels against the substrate's, from where a common vacuum level puts them.", "standard_errors": "Rough allowances for tied endings, a field in a slab, charge in r²SCAN's bands or a semimetal's gap on the k-mesh. They aren't statistical, and leave out the method's own error."}, "search": ["the learned potential PET-MAD, with D3's dispersion, relaxed 32 placings, and has a work of separation of 0.49 J/m² for this one", "FeF₂ ends, before relaxing and in one cell of its face, in FeF₂, FeF₂ at 1.7 Å", "HgCdTe₂(001) is made neutral by a partly filled outer plane, and ends, before relaxing and in 2 cells of its face, in Hg, Te₂ at 1.6 Å", "HgCdTe₂'s indices are on its ordered cell's axes, and its (001) is the (100) face of its parent zincblende", "the potential has no spin, and was given Zn in place of Fe"], "other_endings": [], "bonding": "shortest distance across 2.75 Å (Te–Fe, the film's atom first); contacts within 1.17 times their covalent radii and 0.7 Å of both atoms' shortest: Te–Fe 4.7 per nm² at 2.75 Å", "magnetism": ["bulk FeF₂ is antiferromagnetic, with 3.7 µB on Fe, which came lowest from 7 collinear starts in VASP's r²SCAN before it was relaxed; longer and non-collinear orders weren't tried, and the real crystal's may differ", "in our DFT code's spheres, which differ from VASP's, its magnetic atoms nearest the interface have 3.3 µB on Fe, against 3.2 µB on Fe at the bare face; inside the slab they have 3.4 µB on Fe", "FeF₂'s cells are counted as magnetic ones, and its slab's moments needn't cancel", "with spins started as in the bulk, the joined cell has −0.2 µB, and its parts 0.0"], "moments_of_the_structures_atoms_bohr_magnetons": [-3.17, -0.04, -0.04, 3.35, -0.03, -0.03, -3.39, 0.01, 0.01, 3.38, -0.01, -0.01, -3.38, 0.0, 0.0, 3.38, -0.0, -0.0, -3.38, 0.0, 0.0, 3.38, -0.0, -0.0, -3.38, 0.0, 0.0, 3.38, -0.0, -0.0, -3.39, 0.01, 0.01, 3.41, -0.0, -0.0, -3.49, 0.0, 0.01, 3.26, 0.03, 0.03, -3.17, -0.04, -0.04, 3.35, -0.03, -0.03, -3.39, 0.01, 0.01, 3.38, -0.01, -0.01, -3.38, 0.0, 0.0, 3.38, -0.0, -0.0, -3.38, 0.0, 0.0, 3.38, -0.0, -0.0, -3.38, 0.0, 0.0, 3.38, -0.0, -0.0, -3.39, 0.01, 0.01, 3.41, -0.0, -0.0, -3.49, 0.01, 0.0, 3.26, 0.03, 0.03, -0.0, -0.0, -0.0, -0.0, -0.0, -0.0, -0.0, -0.0, -0.0, 0.0, 0.0, 0.0, 0.0, 0.0, 0.0, 0.0, 0.0, 0.0, 0.0, 0.0, 0.0, 0.0, 0.0, 0.0, 0.0, 0.01, 0.01, 0.01, 0.0, 0.02, 0.02, 0.01], "structure": {"cell_A": [[4.618, 4.618, 0.0], [-4.618, 4.618, 0.0], [0.0, 0.0, 60.48]], "symbols": "Fe F F Fe F F Fe F F Fe F F Fe F F Fe F F Fe F F Fe F F Fe F F Fe F F Fe F F Fe F F Fe F F Fe F F Fe F F Fe F F Fe F F Fe F F Fe F F Fe F F Fe F F Fe F F Fe F F Fe F F Fe F F Fe F F Fe F F Fe F F Hg Te Te Cd Cd Te Te Hg Hg Te Te Cd Cd Te Te Hg Hg Te Te Cd Cd Te Te Hg Hg Te Te Cd Cd Te Te Hg", "substrate_atoms": 84, "positions_from_the_learned_potential_A": [[-2.31, 6.93, 6.99], [-1.01, 5.62, 6.77], [1.01, 3.61, 6.77], [-0.0, 0.0, 8.26], [-1.37, 7.86, 8.46], [1.37, 1.37, 8.46], [2.31, 2.31, 10.03], [-0.91, 5.53, 9.95], [0.91, 3.72, 9.95], [0.0, 0.0, 11.55], [3.23, 3.23, 11.55], [1.39, 1.39, 11.55], [2.31, 2.31, 13.21], [-0.92, 5.54, 13.21], [0.92, 3.7, 13.21], [0.0, 0.0, 14.88], [3.23, 3.23, 14.88], [1.39, 1.39, 14.88], [2.31, 2.31, 16.54], [-0.92, 5.54, 16.54], [0.92, 3.7, 16.54], [0.0, 0.0, 18.21], [3.23, 3.23, 18.21], [1.39, 1.39, 18.21], [2.31, 2.31, 19.87], [-0.92, 5.54, 19.87], [0.92, 3.7, 19.87], [0.0, 0.0, 21.54], [3.23, 3.23, 21.54], [1.39, 1.39, 21.54], [2.31, 2.31, 23.2], [-0.92, 5.54, 23.2], [0.92, 3.7, 23.2], [-4.6, 4.63, 24.73], [-1.36, 7.81, 24.8], [1.41, 1.42, 24.81], [-2.23, 6.95, 26.45], [-0.93, 5.47, 26.35], [1.0, 3.72, 26.3], [-0.01, 0.16, 27.8], [-1.23, 7.89, 27.99], [1.36, 1.47, 27.94], [-2.31, 2.31, 6.99], [3.61, 5.62, 6.77], [-3.61, 3.61, 6.77], [-0.0, 4.62, 8.26], [-1.37, 3.24, 8.46], [1.37, 5.99, 8.46], [2.31, 6.93, 10.03], [-0.91, 0.91, 9.95], [-3.71, 3.72, 9.95], [0.0, 4.62, 11.55], [-1.39, 3.23, 11.55], [1.39, 6.01, 11.55], [-2.31, 2.31, 13.21], [-0.92, 0.92, 13.21], [-3.7, 3.7, 13.21], [0.0, 4.62, 14.88], [-1.39, 3.23, 14.88], [1.39, 6.01, 14.88], [-2.31, 2.31, 16.54], [-0.92, 0.92, 16.54], [-3.7, 3.7, 16.54], [0.0, 4.62, 18.21], [-1.39, 3.23, 18.21], [1.39, 6.01, 18.21], [-2.31, 2.31, 19.87], [-0.92, 0.92, 19.87], [-3.7, 3.7, 19.87], [0.0, 4.62, 21.54], [-1.39, 3.23, 21.54], [1.39, 6.01, 21.54], [-2.31, 2.31, 23.2], [-0.92, 0.92, 23.2], [-3.7, 3.7, 23.2], [-0.02, 4.6, 24.74], [-1.41, 3.2, 24.81], [1.35, 6.05, 24.8], [2.22, 6.91, 26.45], [3.62, 5.52, 26.29], [-3.69, 3.77, 26.35], [-0.0, 4.47, 27.81], [-1.36, 3.14, 27.94], [1.22, 5.97, 27.99], [-0.04, 2.33, 53.71], [1.94, 6.96, 53.59], [-2.02, 6.96, 53.6], [-2.35, 4.65, 51.9], [2.27, 4.65, 51.9], [-0.04, 4.63, 50.27], [-0.04, 0.04, 50.27], [-0.04, 2.34, 48.63], [-0.04, 6.96, 48.63], [2.27, 6.96, 46.99], [2.27, 2.34, 46.99], [-2.35, 4.65, 45.36], [2.27, 4.65, 45.36], [-0.04, 4.65, 43.73], [4.58, 4.65, 43.73], [-0.04, 2.34, 42.09], [-0.04, 6.96, 42.09], [2.27, 6.96, 40.45], [2.27, 2.34, 40.45], [-2.35, 4.65, 38.82], [2.27, 4.65, 38.82], [-0.04, 4.65, 37.19], [4.58, 4.65, 37.19], [-0.04, 2.34, 35.55], [-0.04, 6.96, 35.55], [2.26, 6.95, 33.91], [2.28, 2.33, 33.91], [-2.35, 4.64, 32.27], [2.27, 4.64, 32.28], [-0.04, 4.33, 30.63], [-0.05, 0.34, 30.63], [-0.03, 6.96, 30.19]], "relaxed_positions_A": [[-2.31, 6.93, 6.99], [-1.01, 5.62, 6.77], [1.01, 3.61, 6.77], [-0.0, 0.0, 8.26], [-1.37, 7.86, 8.46], [1.37, 1.37, 8.46], [2.31, 2.31, 10.03], [-0.91, 5.53, 9.95], [0.91, 3.72, 9.95], [0.0, 0.0, 11.55], [3.23, 3.23, 11.55], [1.39, 1.39, 11.55], [2.31, 2.31, 13.21], [-0.92, 5.54, 13.21], [0.92, 3.7, 13.21], [0.0, 0.0, 14.88], [3.23, 3.23, 14.88], [1.39, 1.39, 14.88], [2.31, 2.31, 16.54], [-0.92, 5.54, 16.54], [0.92, 3.7, 16.54], [0.0, 0.0, 18.21], [3.23, 3.23, 18.21], [1.39, 1.39, 18.21], [2.31, 2.31, 19.87], [-0.92, 5.54, 19.87], [0.92, 3.7, 19.87], [0.0, 0.0, 21.54], [3.23, 3.23, 21.54], [1.39, 1.39, 21.54], [2.31, 2.31, 23.2], [-0.92, 5.54, 23.2], [0.92, 3.7, 23.2], [-4.61, 4.63, 24.85], [-1.38, 7.84, 24.86], [1.41, 1.4, 24.88], [-2.27, 6.94, 26.57], [-0.9, 5.54, 26.48], [0.94, 3.7, 26.45], [-0.02, 0.08, 28.13], [-1.35, 7.95, 28.09], [1.38, 1.36, 28.04], [-2.31, 2.31, 6.99], [3.61, 5.62, 6.77], [-3.61, 3.61, 6.77], [-0.0, 4.62, 8.26], [-1.37, 3.24, 8.46], [1.37, 5.99, 8.46], [2.31, 6.93, 10.03], [-0.91, 0.91, 9.95], [-3.71, 3.72, 9.95], [0.0, 4.62, 11.55], [-1.39, 3.23, 11.55], [1.39, 6.01, 11.55], [-2.31, 2.31, 13.21], [-0.92, 0.92, 13.21], [-3.7, 3.7, 13.21], [0.0, 4.62, 14.88], [-1.39, 3.23, 14.88], [1.39, 6.01, 14.88], [-2.31, 2.31, 16.54], [-0.92, 0.92, 16.54], [-3.7, 3.7, 16.54], [0.0, 4.62, 18.21], [-1.39, 3.23, 18.21], [1.39, 6.01, 18.21], [-2.31, 2.31, 19.87], [-0.92, 0.92, 19.87], [-3.7, 3.7, 19.87], [0.0, 4.62, 21.54], [-1.39, 3.23, 21.54], [1.39, 6.01, 21.54], [-2.31, 2.31, 23.2], [-0.92, 0.92, 23.2], [-3.7, 3.7, 23.2], [-0.01, 4.61, 24.85], [-1.41, 3.22, 24.88], [1.37, 6.01, 24.86], [2.26, 6.91, 26.57], [3.67, 5.55, 26.45], [-3.72, 3.7, 26.49], [0.01, 4.55, 28.12], [-1.37, 3.26, 28.03], [1.34, 5.92, 28.1], [-0.03, 2.33, 53.86], [1.95, 6.95, 53.74], [-2.02, 6.95, 53.75], [-2.34, 4.65, 52.05], [2.28, 4.64, 52.05], [-0.03, 4.63, 50.43], [-0.03, 0.03, 50.43], [-0.03, 2.33, 48.78], [-0.03, 6.95, 48.78], [2.28, 6.95, 47.14], [2.28, 2.33, 47.14], [-2.34, 4.64, 45.51], [2.28, 4.64, 45.51], [-0.03, 4.64, 43.89], [4.58, 4.64, 43.89], [-0.03, 2.33, 42.24], [-0.03, 6.95, 42.24], [2.28, 6.95, 40.6], [2.28, 2.33, 40.6], [-2.34, 4.64, 38.97], [2.28, 4.64, 38.97], [-0.03, 4.64, 37.35], [4.58, 4.64, 37.35], [-0.03, 2.33, 35.7], [-0.03, 6.95, 35.7], [2.25, 6.96, 34.07], [2.3, 2.32, 34.07], [-2.35, 4.64, 32.41], [2.28, 4.64, 32.47], [-0.01, 4.14, 30.85], [-0.06, 0.52, 30.84], [-0.03, 6.95, 30.55]], "largest_force_eV_per_A": 0.075}, "notes_on_the_results": {"warnings": ["The slab of FeF₂ carries a field, by which its levels are put 0.28 eV higher at the interface than in its middle. The values are less sure for that.", "HgCdTe₂'s bare levels, and so the dipole, are those of its partly filled plane, and may be far from a real surface's. So may the line-up, where the crystals hardly bond.", "In r²SCAN's narrower gaps the two crystals' bands overlap, so charge that passes between them may make the offsets too small.", "FeF₂'s d shells can be filled in several ways of nearly equal energy, and no lower one was sought, in the bulk or in a slab. Its gap and the work are less sure for that.", "The joined cell has rearranged, moving an atom of Hg in HgCdTe₂ by 1.4 Å, and another search could end elsewhere.", "Alone, the slab of HgCdTe₂ has rearranged, moving an atom of Hg by 1.5 Å, much as in the joined cell. Its bare levels are that slab's, and the work is measured against it."]}, "run_times": ["structure search with the learned potential PET-MAD and D3 (116 atoms): 295 s on 16 vCPUs (AMD EPYC).", "r²SCAN+rVV10 potentials and edges of a bulk crystal in our DFT code, 2 runs (4 to 6 atoms): 4 to 6 s each on 16 vCPUs (AMD EPYC).", "HSE06 band edges of a bulk crystal in our DFT code, 2 runs (4 to 6 atoms): 8 to 11 s each on 16 vCPUs (AMD EPYC).", "r²SCAN+rVV10 relaxation of a slab in our DFT code, 2 runs (116 atoms): 3,725 to 3,751 s each on 60 vCPUs (AMD EPYC, Intel Xeon).", "r²SCAN+rVV10 single point of a slab in our DFT code (116 atoms): 551 s on 60 vCPUs (AMD EPYC).", "r²SCAN+rVV10 relaxation of a slab in our DFT code, 2 runs (32 to 84 atoms): 97 to 659 s each on 16 vCPUs (AMD EPYC, Intel Xeon).", "r²SCAN+rVV10 single point of a slab in our DFT code, 2 runs (32 to 84 atoms): 92 to 197 s each on 16 vCPUs (AMD EPYC, Intel Xeon)."]}